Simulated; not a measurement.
{"material": "P6₃/m Ti₃Se₄(11-20) on P6₃mc InN(10-10)", "family": "metals on semiconductors and insulators", "design": {"substrate": "InN", "film": "Ti3Se4", "fit": 1}, "method": "One abrupt interface between two stoichiometric slabs in vacuum, at 0 K, with the film strained to the substrate. Indices are on the axes of each space group's standard setting. Each crystal was relaxed beforehand in r²SCAN+rVV10 in VASP. The learned potential PET-MAD ranked its faces and endings, and with D3 chose the arrangement, and but for magnetic metals and some other magnets set the film's thinning and inner displacements and each slab's far face, which DFT holds as they are. r²SCAN+rVV10 in our DFT code (PAW, 480 eV, dipole correction) relaxed up to 6 Å on each side of the interface, and the same atoms of each slab alone, for up to three pairs of endings. The values are those of the pair with the highest work of separation less the cost of its two cuts, which is the potential's less what the bare slabs gain in DFT. Band edges are those of the unstrained bulk crystals in HSE06, plus any spin–orbit shift from r²SCAN in VASP, lined up by the atoms' potentials in each slab's middle, and followed to the interface along any field there.", "check_against_measurements": {"summary": "The barriers were compared with published measurements on 249 pairs, whatever face was measured and with a pair's two barriers related by its measured gap, and were 0.45 eV off for electrons and 0.53 for holes (root mean square), with the largest misses on wide gaps. Their differences between two substrates under one metal beat predicting none, though for electrons only narrowly without the gaps of over 5 eV, but those between two metals on one substrate didn't: they were 0.44 eV off against 0.38, though 70% of those measured at 0.2 eV or more had the right sign. The works were compared with those of 62 pairs, mostly from liquid drops on ceramics or glass and then raised by 28% (the median by which the solid metals' calculated surface energies exceed their liquids' measured surface tensions), and were 0.76 J/m² too high on average, most of all on nitrides, SiC and diamond, and their differences were worse than predicting none (1.04 against 0.54 J/m²). The dipole is unchecked. Where two metals' barriers were calculated to differ by 0.65 eV or more, the measured difference was typically a third of that, so a ranking of metals is the calculation's, and may not hold in real contacts. The 25 electron barriers that were calculated at 0.6 eV or less, with 1.5 eV or more for holes, were 0.5 eV too low on average. About a fifth of the library was added after this comparison: most of its magnets, ordered alloys and semimetals, every crystal of over 24 atoms, and those with Pr, Nd or a noble gas. Eleven electron barriers with those metals, seven of them Cr's, were then 0.77 eV off, or 0.43 without Cr on BN, which was 2.2 eV too low. Three more were stopped unfinished.", "properties": {"electron barrier": {"bar": "missed, with an error in a change of substrate of 0.63 eV, against a bar of 0.40 and 1.31 for predicting no change", "least_change_taken_as_resolved": "0.65 eV"}, "hole barrier": {"bar": "missed, with an error in a change of substrate of 0.80 eV, against a bar of 0.40 and 1.71 for predicting no change", "least_change_taken_as_resolved": "0.8 eV"}}, "failed": {"a barrier's change between two metals on one substrate": "an error of 0.44 eV, against a bar of 0.40 and 0.38 for predicting no change", "work of separation": "an error in a change of 1.04 J/m², against a bar of 0.45 and 0.54 for predicting no change"}}, "known_limit": "Against measurements of liquid metals on crystals with a gap, this method's works of separation did worse than predicting no change. They are those of ideal, clean faces, and can be many times the measured ones, above all on diamond, SiC and nitrides.", "warnings": ["Nothing tests how far the two crystals would react in time, or whether this interface could be grown. Other faces, endings or oxygen contents can give very different values."], "caution": "Some of these results are doubtful; see the notes after them.", "substrate": {"formula": "InN", "space_group": "P6_3mc", "lattice_lengths_A": [3.54, 3.54, 5.723], "face": "(10-10)", "cells_in_the_ending": 1, "outer_planes_before_relaxing": "InN, InN at 1.0 Å", "on_the_relaxed_bare_face": "each element's outermost atom lies at a depth of 0.0 Å for N and 0.3 Å for In", "hse06_gap_eV": 0.68, "r2scan_rvv10_gap_without_spin_orbit_coupling_eV": 0.04, "spin_orbit_coupling_included": true, "bare_ionisation_energy_eV": 5.89, "bare_electron_affinity_eV": 5.21}, "film": {"formula": "Ti3Se4", "space_group": "P6_3/m", "lattice_lengths_A": [9.857, 9.857, 3.568], "face": "(11-20)", "cells_in_the_ending": 1, "outer_planes_before_relaxing": "Se, Ti at 0.8 Å, TiSe at 1.2 Å, TiSe₂ at 1.9 Å (the cut goes through a plane of Se₂, and leaves it partly filled, with Se)", "on_the_relaxed_bare_face": "each element's outermost atom lies at a depth of 0.0 Å for Se and 1.1 Å for Ti", "note": "The lattice lengths are the unstrained crystal's, and the bare levels the strained film's.", "bare_work_function_eV": 4.48}, "fit": "1 cell of Ti₃Se₄(11-20) on 3 of InN(10-10), with [0001] along [1-210], in 60.8 Å² and 138 atoms; the film is strained by +0.6% and −0.8% in the plane and +0.0% along its normal", "values": {"electron_barrier_eV": -0.84, "hole_barrier_eV": 1.53, "work_of_separation_J_per_m2": 1.24, "shortest_distance_across_A": 1.83, "interface_dipole_eV": 0.11}, "standard_errors": {"electron_barrier_eV": 0.84, "hole_barrier_eV": 0.84, "interface_dipole_eV": 0.84}, "definitions": {"electron_barrier_eV": "The substrate's conduction edge less the Fermi level.", "hole_barrier_eV": "The Fermi level less the substrate's valence edge.", "work_of_separation_J_per_m2": "The energy to part the interface into two relaxed slabs, with the film still strained.", "shortest_distance_across_A": "The shortest distance between an atom of the substrate and one of the film.", "interface_dipole_eV": "How far joining raises the film's levels against the substrate's, from where a common vacuum level puts them.", "standard_errors": "Rough allowances for tied endings, a field in a slab, charge in r²SCAN's bands or a semimetal's gap on the k-mesh. They aren't statistical, and leave out the method's own error."}, "search": ["the learned potential PET-MAD, with D3's dispersion, relaxed 32 placings, and has a work of separation of 1.25 J/m² for this one", "InN ends, before relaxing and in one cell of its face, in InN, InN at 1.0 Å", "Ti₃Se₄ ends, before relaxing and in one cell of its face, in Se, Ti at 0.8 Å, TiSe at 1.2 Å, TiSe₂ at 1.9 Å (the cut goes through a plane of Se₂, and leaves it partly filled, with Se)"], "other_endings": [], "bonding": "shortest distance across 1.83 Å (Ti–N, the film's atom first); contacts within 1.17 times their covalent radii and 0.7 Å of both atoms' shortest: Ti–N 3.3 per nm² at 1.83–1.98 Å, Se–In 3.3 per nm² at 2.85 Å, Ti–In 3.3 per nm² at 3.13 Å", "structure": {"cell_A": [[3.54, 0.0, 0.0], [0.0, 17.169, 0.0], [0.0, 0.0, 51.84]], "symbols": "In N In N In N In N In N In N In N In N In N In N In N In N In N In N In N In N In N In N In N In N In N In N In N In N In N In N In N In N In N In N In N In N In N In N In N In N In N In N In N In N In N In N In N In N In N In N In N In N Se Ti Ti Se Se Ti Se Se Ti Se Se Ti Ti Se Se Ti Ti Se Se Ti Se Se Ti Se Se Ti Ti Se Se Ti Ti Se Se Ti Se Se Ti Se Se Ti Ti Se", "substrate_atoms": 96, "positions_from_the_learned_potential_A": [[1.77, 17.0, 6.95], [1.77, 3.54, 6.66], [3.54, 2.88, 7.59], [3.54, 0.72, 7.67], [3.54, 17.16, 9.78], [3.54, 3.56, 9.71], [1.77, 2.89, 10.73], [1.77, 0.71, 10.74], [1.77, 0.01, 12.78], [1.77, 3.57, 12.78], [0.0, 2.87, 13.8], [0.0, 0.7, 13.8], [3.54, 0.01, 15.85], [3.54, 3.57, 15.85], [1.77, 2.87, 16.87], [1.77, 0.7, 16.87], [1.77, 0.01, 18.91], [1.77, 3.57, 18.91], [0.0, 2.87, 19.93], [0.0, 0.7, 19.93], [3.54, 0.01, 21.98], [3.54, 3.57, 21.98], [1.77, 2.87, 23.0], [1.77, 0.7, 23.0], [1.77, 17.16, 25.06], [1.77, 3.62, 24.97], [0.0, 2.82, 25.81], [0.0, 0.68, 26.16], [0.0, 0.07, 28.27], [0.0, 3.7, 27.73], [1.77, 2.98, 28.6], [1.77, 0.91, 29.33], [1.77, 5.55, 6.95], [1.77, 9.26, 6.66], [3.54, 8.6, 7.59], [3.54, 6.45, 7.67], [3.54, 5.71, 9.78], [3.54, 9.28, 9.71], [1.77, 8.61, 10.73], [1.77, 6.44, 10.74], [1.77, 5.73, 12.78], [1.77, 9.29, 12.78], [0.0, 8.6, 13.8], [0.0, 6.43, 13.8], [3.54, 5.73, 15.85], [3.54, 9.29, 15.85], [1.77, 8.6, 16.87], [1.77, 6.43, 16.87], [1.77, 5.73, 18.91], [1.77, 9.29, 18.91], [0.0, 8.6, 19.93], [0.0, 6.43, 19.93], [3.54, 5.73, 21.98], [3.54, 9.29, 21.98], [1.77, 8.6, 23.0], [1.77, 6.43, 23.0], [1.77, 5.79, 25.03], [1.77, 9.29, 25.08], [0.0, 8.66, 26.14], [0.0, 6.5, 26.06], [0.0, 5.86, 28.06], [0.0, 9.12, 28.28], [1.77, 8.72, 29.58], [1.77, 6.17, 29.28], [1.77, 11.27, 6.95], [1.77, 14.98, 6.66], [3.54, 14.33, 7.59], [3.54, 12.17, 7.67], [3.54, 11.44, 9.78], [3.54, 15.0, 9.71], [1.77, 14.33, 10.73], [1.77, 12.16, 10.74], [1.77, 11.46, 12.78], [1.77, 15.01, 12.78], [0.0, 14.32, 13.8], [0.0, 12.15, 13.8], [3.54, 11.46, 15.85], [3.54, 15.01, 15.85], [1.77, 14.32, 16.87], [1.77, 12.15, 16.87], [1.77, 11.46, 18.91], [1.77, 15.01, 18.91], [0.0, 14.32, 19.93], [0.0, 12.15, 19.93], [3.54, 11.46, 21.98], [3.54, 15.01, 21.98], [1.77, 14.32, 23.0], [1.77, 12.15, 23.0], [1.77, 11.46, 25.04], [1.77, 15.0, 25.09], [0.0, 14.27, 26.07], [0.0, 12.12, 26.08], [3.54, 11.32, 28.16], [0.0, 15.1, 28.23], [1.77, 14.1, 28.9], [1.77, 12.08, 29.01], [1.77, 0.05, 45.18], [0.01, 15.67, 44.07], [0.0, 1.34, 43.67], [1.77, 9.27, 43.86], [1.78, 13.82, 44.02], [1.78, 11.54, 42.96], [1.77, 3.11, 43.16], [0.0, 16.77, 41.86], [0.0, 9.09, 42.03], [0.0, 6.34, 41.9], [0.01, 11.6, 41.28], [1.77, 1.38, 41.26], [1.78, 4.76, 40.95], [0.0, 2.98, 40.19], [1.77, 8.72, 40.16], [0.0, 6.91, 39.4], [0.0, 10.27, 39.04], [1.77, 0.27, 38.92], [1.78, 5.39, 38.43], [1.77, 2.74, 38.29], [1.77, 11.86, 38.17], [0.0, 8.43, 37.22], [0.0, 0.38, 37.1], [0.0, 14.9, 36.96], [0.0, 2.86, 36.47], [1.77, 10.03, 36.36], [1.78, 13.38, 35.96], [0.0, 11.61, 35.27], [1.77, 0.06, 35.25], [0.0, 15.52, 34.48], [0.0, 1.59, 34.2], [1.77, 8.97, 33.95], [1.77, 14.04, 33.46], [1.77, 11.45, 33.39], [1.77, 3.14, 33.42], [0.0, 17.05, 32.21], [0.0, 9.07, 32.17], [0.0, 6.51, 32.32], [0.0, 11.46, 31.58], [1.77, 1.44, 31.25], [1.78, 5.41, 30.96], [0.0, 3.45, 30.79]], "relaxed_positions_A": [[1.77, 17.0, 6.95], [1.77, 3.54, 6.66], [3.54, 2.88, 7.59], [3.54, 0.72, 7.67], [3.54, 17.16, 9.78], [3.54, 3.56, 9.71], [1.77, 2.89, 10.73], [1.77, 0.71, 10.74], [1.77, 0.01, 12.78], [1.77, 3.57, 12.78], [0.0, 2.87, 13.8], [0.0, 0.7, 13.8], [3.54, 0.01, 15.85], [3.54, 3.57, 15.85], [1.77, 2.87, 16.87], [1.77, 0.7, 16.87], [1.77, 0.01, 18.91], [1.77, 3.57, 18.91], [0.0, 2.87, 19.93], [0.0, 0.7, 19.93], [3.54, 0.01, 21.98], [3.54, 3.57, 21.98], [1.77, 2.87, 23.0], [1.77, 0.7, 23.0], [1.77, 17.15, 25.07], [1.77, 3.63, 24.96], [0.0, 2.84, 25.81], [0.0, 0.69, 26.15], [0.0, 0.09, 28.27], [0.0, 3.7, 27.73], [1.77, 2.99, 28.62], [1.77, 0.92, 29.33], [1.77, 5.55, 6.95], [1.77, 9.26, 6.66], [3.54, 8.6, 7.59], [3.54, 6.45, 7.67], [3.54, 5.71, 9.78], [3.54, 9.28, 9.71], [1.77, 8.61, 10.73], [1.77, 6.44, 10.74], [1.77, 5.73, 12.78], [1.77, 9.29, 12.78], [0.0, 8.6, 13.8], [0.0, 6.43, 13.8], [3.54, 5.73, 15.85], [3.54, 9.29, 15.85], [1.77, 8.6, 16.87], [1.77, 6.43, 16.87], [1.77, 5.73, 18.91], [1.77, 9.29, 18.91], [0.0, 8.6, 19.93], [0.0, 6.43, 19.93], [3.54, 5.73, 21.98], [3.54, 9.29, 21.98], [1.77, 8.6, 23.0], [1.77, 6.43, 23.0], [1.77, 5.8, 25.04], [1.77, 9.29, 25.08], [0.0, 8.67, 26.15], [0.0, 6.5, 26.07], [0.0, 5.85, 28.07], [0.0, 9.14, 28.29], [1.77, 8.77, 29.59], [1.77, 6.13, 29.3], [1.77, 11.27, 6.95], [1.77, 14.98, 6.66], [3.54, 14.33, 7.59], [3.54, 12.17, 7.67], [3.54, 11.44, 9.78], [3.54, 15.0, 9.71], [1.77, 14.33, 10.73], [1.77, 12.16, 10.74], [1.77, 11.46, 12.78], [1.77, 15.01, 12.78], [0.0, 14.32, 13.8], [0.0, 12.15, 13.8], [3.54, 11.46, 15.85], [3.54, 15.01, 15.85], [1.77, 14.32, 16.87], [1.77, 12.15, 16.87], [1.77, 11.46, 18.91], [1.77, 15.01, 18.91], [0.0, 14.32, 19.93], [0.0, 12.15, 19.93], [3.54, 11.46, 21.98], [3.54, 15.01, 21.98], [1.77, 14.32, 23.0], [1.77, 12.15, 23.0], [1.77, 11.46, 25.05], [1.77, 15.0, 25.09], [0.0, 14.28, 26.09], [0.0, 12.13, 26.08], [3.54, 11.36, 28.16], [0.0, 15.12, 28.22], [1.77, 14.15, 28.95], [1.77, 12.12, 28.99], [1.77, 0.02, 45.26], [0.0, 15.64, 44.15], [-0.0, 1.31, 43.75], [1.77, 9.24, 43.93], [1.78, 13.79, 44.1], [1.78, 11.51, 43.04], [1.77, 3.08, 43.24], [-0.0, 16.74, 41.94], [0.0, 9.06, 42.11], [0.0, 6.31, 41.98], [0.0, 11.56, 41.36], [1.77, 1.34, 41.33], [1.77, 4.73, 41.02], [0.0, 2.95, 40.26], [1.77, 8.69, 40.23], [0.0, 6.88, 39.48], [0.0, 10.24, 39.12], [1.77, 0.24, 38.99], [1.77, 5.36, 38.51], [1.77, 2.71, 38.36], [1.77, 11.83, 38.25], [0.0, 8.4, 37.3], [0.0, 0.35, 37.17], [0.0, 14.87, 37.04], [0.0, 2.82, 36.55], [1.77, 10.0, 36.43], [1.77, 13.33, 36.05], [0.0, 11.57, 35.33], [1.77, 0.04, 35.31], [0.0, 15.5, 34.55], [0.0, 1.57, 34.26], [1.77, 8.94, 33.97], [1.77, 14.0, 33.56], [1.77, 11.4, 33.42], [1.77, 3.09, 33.47], [0.0, 17.04, 32.25], [0.0, 9.02, 32.16], [0.0, 6.48, 32.34], [0.0, 11.42, 31.62], [1.77, 1.41, 31.25], [1.77, 5.4, 30.98], [0.0, 3.42, 30.81]], "largest_force_eV_per_A": 0.018}, "notes_on_the_results": {"warnings": ["r²SCAN all but closes InN's gap, so its edges are less sure.", "The Fermi level has reached r²SCAN's own conduction band, whose carriers hold it back, so the barriers are less sure. The edges are read just behind the relaxed atoms.", "A negative barrier's size isn't reliable, since the edges were corrected after the charge had settled, and the k-mesh misses the band's extremum. It means that there is little or no barrier, and that the other is about the gap."]}, "run_times": ["structure search with the learned potential PET-MAD and D3 (138 atoms): 247 s on 16 vCPUs (AMD EPYC).", "r²SCAN+rVV10 potentials and edges of a bulk crystal in our DFT code (4 atoms): 4 s on 16 vCPUs (AMD EPYC).", "HSE06 band edges of a bulk crystal in our DFT code (4 atoms): 6 s on 16 vCPUs (AMD EPYC).", "r²SCAN+rVV10 relaxation of a slab in our DFT code, 3 runs (42 to 138 atoms): 83 to 582 s each on 16 vCPUs (AMD EPYC).", "r²SCAN+rVV10 single point of a slab in our DFT code, 3 runs (42 to 138 atoms): 48 to 364 s each on 16 vCPUs (AMD EPYC)."]}